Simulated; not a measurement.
{"material": "F-43m BP(110) on P2₁/c Sr₂B₂O₅(001)", "family": "junctions of semiconductors and insulators", "design": {"substrate": "Sr2B2O5", "film": "BP", "fit": 1}, "method": "One abrupt interface between two stoichiometric slabs in vacuum, at 0 K, with the film strained to the substrate. Indices are on the axes of each space group's standard setting. Each crystal was relaxed beforehand in r²SCAN+rVV10 in VASP. The learned potential PET-MAD ranked its faces and endings, and with D3 chose the arrangement, and but for magnetic metals and some other magnets set the film's thinning and inner displacements and each slab's far face, which DFT holds as they are. r²SCAN+rVV10 in our DFT code (PAW, 480 eV, dipole correction) relaxed up to 6 Å on each side of the interface, and the same atoms of each slab alone, for up to three pairs of endings. The values are those of the pair with the highest work of separation less the cost of its two cuts, which is the potential's less what the bare slabs gain in DFT. Band edges are those of the unstrained bulk crystals in HSE06, plus any spin–orbit shift from r²SCAN in VASP, lined up by the atoms' potentials in each slab's middle, and followed to the interface along any field there.", "check_against_measurements": {"summary": "The valence offsets were compared with published measurements on 103 pairs, whatever face was measured, and the conduction offsets on 40, many of them derived from measured gaps. They were 0.91 and 0.93 eV off (root mean square). Half of the valence offsets were within 0.38 eV, but 19 missed by over 1 eV, and the worst by 3.9 eV. Sorted afterwards, those with a face that is said to be made neutral by a partly filled plane, or with a warning of a field, did no better than predicting no change, and those with a gap of over 6 eV were about 1.2 eV off. The work and the dipole are unchecked. About a fifth of the library was added after this comparison: most of its magnets, ordered alloys and semimetals, every crystal of over 24 atoms, and those with Pr, Nd or a noble gas.", "properties": {"valence offset": {"bar": "missed, with a mean error in a change of 0.92 eV, against a bar of 0.35 and 1.76 for predicting no change", "least_change_taken_as_resolved": "0.95 eV"}, "conduction offset": {"bar": "missed, with a mean error in a change of 0.70 eV, against a bar of 0.35 and 1.42 for predicting no change", "least_change_taken_as_resolved": "0.95 eV"}}}, "known_limit": "Our DFT code often warns that a k-mesh, which is shifted off Γ, lacks the crystal's symmetry. For 107 bulk crystals with that warning, the HSE06 gaps were within 0.1 eV of VASP's. Its effect on the slabs is untested.", "warnings": ["Only those faces of Sr₂B₂O₅ that have small cells were tried, so it may have one of lower energy.", "Nothing tests how far the two crystals would react in time, or whether this interface could be grown. Other faces, endings or oxygen contents can give very different values."], "substrate": {"formula": "Sr2B2O5", "space_group": "P2_1/c", "lattice_lengths_A": [7.723, 5.335, 11.824], "face": "(001)", "cells_in_the_ending": 1, "outer_planes_before_relaxing": "SrO₂, SrO at 0.4 Å, B₂O at 1.0 Å, O₂ at 2.0 Å", "on_the_relaxed_bare_face": "each element's outermost atom lies at a depth of 0.0 Å for O, 0.3 Å for Sr and 0.9 Å for B", "hse06_gap_eV": 6.17, "r2scan_rvv10_gap_without_spin_orbit_coupling_eV": 4.93, "spin_orbit_coupling_included": true, "bare_ionisation_energy_eV": 6.19, "bare_electron_affinity_eV": 0.02}, "film": {"formula": "BP", "space_group": "F-43m", "lattice_lengths_A": [4.527, 4.527, 4.527], "face": "(110)", "cells_in_the_ending": 1, "outer_planes_before_relaxing": "BP, BP at 1.6 Å", "on_the_relaxed_bare_face": "each element's outermost atom lies at a depth of 0.0 Å for P and 0.5 Å for B", "note": "The lattice lengths are the unstrained crystal's, and the bare levels the strained film's.", "hse06_gap_eV": 1.95, "r2scan_rvv10_gap_without_spin_orbit_coupling_eV": 1.38, "spin_orbit_coupling_included": false, "bare_ionisation_energy_eV": 5.87, "bare_electron_affinity_eV": 3.92}, "fit": "3 cells of BP(110) on 1 of Sr₂B₂O₅(001), with [1-1-2] along [010], in 41.2 Å² and 156 atoms; the film is strained by −1.5% and −3.8% in the plane and +1.0% along its normal", "values": {"valence_offset_eV": 2.43, "conduction_offset_eV": -1.79, "work_of_separation_J_per_m2": 0.86, "shortest_distance_across_A": 1.49, "interface_dipole_eV": 2.11, "alignment": "straddling (type I), with the lower conduction edge in BP and the higher valence edge in BP"}, "standard_errors": {}, "definitions": {"valence_offset_eV": "The film's valence edge less the substrate's.", "conduction_offset_eV": "The film's conduction edge less the substrate's.", "work_of_separation_J_per_m2": "The energy to part the interface into two relaxed slabs, with the film still strained.", "shortest_distance_across_A": "The shortest distance between an atom of the substrate and one of the film.", "interface_dipole_eV": "How far joining raises the film's levels against the substrate's, from where a common vacuum level puts them."}, "search": ["the learned potential PET-MAD, with D3's dispersion, relaxed 32 placings, and has a work of separation of 0.95 J/m² for this one", "Sr₂B₂O₅ ends, before relaxing and in one cell of its face, in SrO₂, SrO at 0.4 Å, B₂O at 1.0 Å, O₂ at 2.0 Å", "BP ends, before relaxing and in one cell of its face, in BP, BP at 1.6 Å"], "other_endings": [], "bonding": "shortest distance across 1.49 Å (B–O, the film's atom first); contacts within 1.17 times their covalent radii and 0.7 Å of both atoms' shortest: B–O 2.4 per nm² at 1.49 Å, P–Sr 9.7 per nm² at 3.00–3.34 Å, B–Sr 4.9 per nm² at 3.17–3.22 Å", "structure": {"cell_A": [[5.335, 0.0, 0.0], [0.0, 7.723, 0.0], [0.0, 0.0, 60.48]], "symbols": "O Sr O O Sr B B O O O O B B Sr O O Sr O O Sr O O Sr B B O O O O B B Sr O O Sr O O Sr O O Sr B B O O O O B B Sr O O Sr O O Sr O O Sr B B O O O O B B Sr O O Sr O B P B P B P B P B P B P B P B P B P B P B P B P B P B P B P B P B P B P B P B P B P B P B P B P B P B P B P B P B P B P B P B P B P B P B P B P B P B P B P B P B P B P", "substrate_atoms": 72, "positions_from_the_learned_potential_A": [[4.66, 6.99, 7.8], [3.1, 1.36, 8.07], [4.44, 3.32, 8.26], [1.51, 3.15, 8.09], [2.91, 5.23, 8.32], [0.36, 3.57, 8.65], [0.14, 7.44, 8.77], [1.49, 7.33, 8.9], [4.73, 0.46, 9.78], [0.6, 4.43, 9.8], [3.78, 5.24, 10.64], [5.13, 5.14, 10.76], [4.94, 1.27, 10.93], [2.41, 7.31, 11.35], [3.79, 1.73, 11.49], [0.82, 1.46, 11.5], [2.19, 3.53, 11.69], [0.54, 5.65, 11.78], [3.18, 7.28, 13.71], [4.85, 1.72, 13.8], [3.49, 3.8, 13.95], [1.13, 3.5, 14.03], [5.09, 5.65, 14.13], [2.3, 3.96, 14.57], [2.42, 0.1, 14.7], [1.07, 0.01, 14.84], [3.22, 0.87, 15.62], [2.12, 4.72, 15.76], [4.26, 5.58, 16.54], [2.92, 5.49, 16.68], [3.04, 1.63, 16.81], [0.24, 7.67, 17.25], [4.2, 2.08, 17.35], [1.85, 1.79, 17.43], [0.48, 3.87, 17.58], [2.16, 6.03, 17.67], [4.83, 7.64, 19.61], [3.15, 2.08, 19.7], [4.52, 4.15, 19.85], [1.54, 3.86, 19.93], [2.91, 6.0, 20.04], [0.37, 4.31, 20.47], [0.25, 0.46, 20.6], [1.6, 0.37, 20.74], [4.78, 1.22, 21.53], [0.55, 5.08, 21.66], [3.74, 5.93, 22.44], [5.09, 5.84, 22.58], [4.96, 1.99, 22.71], [2.43, 0.3, 23.15], [3.8, 2.44, 23.25], [0.82, 2.15, 23.33], [2.19, 4.23, 23.48], [0.51, 6.38, 23.58], [3.37, 0.34, 25.39], [4.94, 2.37, 25.63], [3.42, 4.4, 25.81], [1.08, 4.28, 26.04], [4.97, 6.25, 25.85], [2.29, 4.64, 26.51], [2.49, 0.42, 26.41], [1.14, 0.43, 26.28], [3.05, 0.49, 27.72], [2.26, 5.43, 27.73], [4.54, 5.93, 28.36], [3.25, 5.81, 28.68], [3.25, 1.85, 28.22], [0.69, 0.3, 28.71], [4.54, 2.26, 28.22], [2.13, 2.49, 28.54], [0.56, 4.08, 29.15], [2.68, 6.01, 29.95], [4.43, 3.06, 52.17], [0.75, 3.8, 52.68], [1.54, 3.19, 50.9], [3.33, 3.84, 50.87], [4.21, 3.19, 49.24], [0.67, 3.83, 49.26], [1.54, 3.19, 47.64], [3.34, 3.84, 47.64], [4.21, 3.19, 46.02], [0.67, 3.84, 46.02], [1.54, 3.19, 44.4], [3.34, 3.84, 44.4], [4.21, 3.19, 42.79], [0.67, 3.84, 42.79], [1.54, 3.19, 41.17], [3.34, 3.84, 41.17], [4.21, 3.19, 39.55], [0.67, 3.84, 39.55], [1.54, 3.19, 37.94], [3.34, 3.84, 37.93], [4.21, 3.2, 36.32], [0.67, 3.84, 36.33], [1.55, 3.2, 34.73], [3.34, 3.84, 34.71], [4.21, 3.2, 33.1], [0.67, 3.87, 33.1], [1.79, 3.07, 31.82], [3.46, 3.79, 31.37], [2.65, 0.48, 52.17], [4.31, 1.23, 52.68], [5.09, 0.62, 50.9], [1.55, 1.27, 50.87], [2.43, 0.62, 49.24], [4.23, 1.26, 49.26], [5.1, 0.62, 47.64], [1.56, 1.26, 47.64], [2.43, 0.62, 46.02], [4.23, 1.26, 46.02], [5.1, 0.62, 44.4], [1.56, 1.26, 44.4], [2.43, 0.62, 42.79], [4.23, 1.26, 42.79], [5.1, 0.62, 41.17], [1.56, 1.26, 41.17], [2.43, 0.62, 39.55], [4.23, 1.26, 39.55], [5.1, 0.62, 37.94], [1.56, 1.26, 37.93], [2.43, 0.62, 36.32], [4.22, 1.27, 36.33], [5.1, 0.62, 34.74], [1.56, 1.26, 34.71], [2.44, 0.59, 33.11], [4.22, 1.28, 33.12], [5.31, 0.5, 31.82], [1.64, 1.25, 31.39], [0.88, 5.63, 52.17], [2.53, 6.38, 52.68], [3.32, 5.77, 50.9], [5.11, 6.42, 50.87], [0.65, 5.77, 49.24], [2.45, 6.41, 49.26], [3.32, 5.77, 47.64], [5.12, 6.41, 47.64], [0.65, 5.77, 46.02], [2.45, 6.41, 46.02], [3.32, 5.77, 44.4], [5.12, 6.41, 44.4], [0.65, 5.77, 42.79], [2.45, 6.41, 42.79], [3.32, 5.77, 41.17], [5.12, 6.41, 41.17], [0.65, 5.77, 39.55], [2.45, 6.41, 39.55], [3.32, 5.77, 37.94], [5.12, 6.41, 37.93], [0.65, 5.77, 36.32], [2.45, 6.41, 36.29], [3.32, 5.77, 34.65], [5.12, 6.41, 34.7], [0.65, 5.79, 33.07], [2.46, 6.39, 32.98], [3.31, 5.76, 31.28], [5.14, 6.41, 31.39]], "relaxed_positions_A": [[4.66, 6.99, 7.8], [3.1, 1.36, 8.07], [4.44, 3.32, 8.26], [1.51, 3.15, 8.09], [2.91, 5.23, 8.32], [0.36, 3.57, 8.65], [0.14, 7.44, 8.77], [1.49, 7.33, 8.9], [4.73, 0.46, 9.78], [0.6, 4.43, 9.8], [3.78, 5.24, 10.64], [5.13, 5.14, 10.76], [4.94, 1.27, 10.93], [2.41, 7.31, 11.35], [3.79, 1.73, 11.49], [0.82, 1.46, 11.5], [2.19, 3.53, 11.69], [0.54, 5.65, 11.78], [3.18, 7.28, 13.71], [4.85, 1.72, 13.8], [3.49, 3.8, 13.95], [1.13, 3.5, 14.03], [5.09, 5.65, 14.13], [2.3, 3.96, 14.57], [2.42, 0.1, 14.7], [1.07, 0.01, 14.84], [3.22, 0.87, 15.62], [2.12, 4.72, 15.76], [4.26, 5.58, 16.54], [2.92, 5.49, 16.68], [3.04, 1.63, 16.81], [0.24, 7.67, 17.25], [4.2, 2.08, 17.35], [1.85, 1.79, 17.43], [0.48, 3.87, 17.58], [2.16, 6.03, 17.67], [4.83, 7.64, 19.61], [3.15, 2.08, 19.7], [4.52, 4.15, 19.85], [1.54, 3.86, 19.93], [2.91, 6.0, 20.04], [0.37, 4.31, 20.47], [0.25, 0.46, 20.6], [1.6, 0.37, 20.74], [4.78, 1.22, 21.53], [0.55, 5.08, 21.66], [3.74, 5.93, 22.44], [5.09, 5.84, 22.58], [4.96, 1.99, 22.71], [2.43, 0.3, 23.15], [3.8, 2.44, 23.25], [0.82, 2.15, 23.33], [2.19, 4.23, 23.48], [0.51, 6.38, 23.58], [3.36, 0.33, 25.39], [4.95, 2.36, 25.63], [3.42, 4.39, 25.8], [1.08, 4.27, 26.04], [4.97, 6.25, 25.85], [2.3, 4.63, 26.5], [2.48, 0.41, 26.41], [1.13, 0.42, 26.29], [3.06, 0.48, 27.72], [2.27, 5.44, 27.71], [4.55, 5.93, 28.35], [3.26, 5.81, 28.66], [3.27, 1.84, 28.22], [0.71, 0.28, 28.73], [4.56, 2.23, 28.24], [2.15, 2.5, 28.52], [0.57, 4.09, 29.11], [2.69, 6.0, 29.94], [4.42, 3.06, 52.2], [0.74, 3.81, 52.7], [1.52, 3.2, 50.93], [3.31, 3.85, 50.89], [4.19, 3.2, 49.27], [0.65, 3.84, 49.29], [1.52, 3.2, 47.67], [3.32, 3.85, 47.66], [4.19, 3.2, 46.05], [0.65, 3.85, 46.05], [1.52, 3.2, 44.43], [3.32, 3.85, 44.43], [4.19, 3.2, 42.81], [0.65, 3.85, 42.81], [1.52, 3.2, 41.2], [3.32, 3.85, 41.2], [4.19, 3.2, 39.58], [0.65, 3.85, 39.58], [1.52, 3.2, 37.96], [3.32, 3.85, 37.96], [4.19, 3.21, 36.35], [0.65, 3.85, 36.35], [1.53, 3.2, 34.76], [3.33, 3.85, 34.73], [4.2, 3.2, 33.12], [0.65, 3.87, 33.13], [1.8, 3.08, 31.85], [3.46, 3.79, 31.36], [2.64, 0.49, 52.2], [4.29, 1.24, 52.7], [5.08, 0.63, 50.93], [1.53, 1.28, 50.89], [2.41, 0.63, 49.27], [4.21, 1.27, 49.29], [5.08, 0.63, 47.67], [1.54, 1.27, 47.66], [2.41, 0.63, 46.05], [4.21, 1.27, 46.05], [5.08, 0.63, 44.43], [1.54, 1.27, 44.43], [2.41, 0.63, 42.81], [4.21, 1.27, 42.81], [5.08, 0.63, 41.2], [1.54, 1.27, 41.2], [2.41, 0.63, 39.58], [4.21, 1.27, 39.58], [5.08, 0.63, 37.96], [1.54, 1.27, 37.96], [2.41, 0.62, 36.35], [4.21, 1.28, 36.36], [5.09, 0.62, 34.77], [1.55, 1.26, 34.74], [2.43, 0.59, 33.14], [4.21, 1.28, 33.15], [5.32, 0.49, 31.86], [1.66, 1.25, 31.41], [0.86, 5.64, 52.2], [2.52, 6.38, 52.7], [3.3, 5.77, 50.93], [5.09, 6.43, 50.89], [0.63, 5.77, 49.27], [2.43, 6.42, 49.29], [3.3, 5.78, 47.67], [5.1, 6.42, 47.66], [0.63, 5.78, 46.05], [2.43, 6.42, 46.05], [3.3, 5.78, 44.43], [5.1, 6.42, 44.43], [0.63, 5.78, 42.81], [2.43, 6.42, 42.81], [3.3, 5.78, 41.2], [5.1, 6.42, 41.2], [0.63, 5.78, 39.58], [2.43, 6.42, 39.58], [3.3, 5.78, 37.96], [5.1, 6.42, 37.96], [0.63, 5.78, 36.34], [2.43, 6.41, 36.32], [3.31, 5.78, 34.67], [5.1, 6.42, 34.72], [0.64, 5.8, 33.1], [2.45, 6.39, 32.99], [3.3, 5.77, 31.28], [5.15, 6.4, 31.38]], "largest_force_eV_per_A": 0.039}, "run_times": ["structure search with the learned potential PET-MAD and D3 (156 atoms): 458 s on 16 vCPUs (AMD EPYC).", "r²SCAN+rVV10 potentials and edges of a bulk crystal in our DFT code, 2 runs (2 to 36 atoms): 6 to 8 s each on 16 vCPUs (AMD EPYC, Intel Xeon).", "HSE06 band edges of a bulk crystal in our DFT code (36 atoms): 28 s on 60 vCPUs (AMD EPYC).", "HSE06 band edges of a bulk crystal in our DFT code (2 atoms): 7 s on 16 vCPUs (Intel Xeon).", "r²SCAN+rVV10 relaxation of a slab in our DFT code, 3 runs (72 to 156 atoms): 89 to 341 s each on 16 vCPUs (Intel Xeon).", "r²SCAN+rVV10 single point of a slab in our DFT code, 3 runs (72 to 156 atoms): 50 to 195 s each on 16 vCPUs (Intel Xeon)."]}